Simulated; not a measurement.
{"reaction": "SiHCl3 + AlI3 → SiHCl2I + AlClI2", "what": "Exchange of ligands in the gas: Cl on Si changes places with I on the Al of AlI3.", "about": "One reaction of two uncharged molecules in the gas. The first is a precursor for atomic layer or chemical vapour deposition, a fragment of one or the product of its earlier exchanges, and the other a co-reactant, etchant, by-product or radical that it may meet. Such reactions run where doses overlap, and are only analogues of those on a surface. The reaction was listed by rule, so the same pair may react faster in another way, and its molecules may never have been made. Each is taken as a monomer, though some, such as BH3 and many of Al's, dimerise. Formulas show which atoms are joined, and no multiple bonds.", "method": {"program": "PySCF 2.15.1, in Gaussian basis sets with density fitting. Elements beyond Kr have scalar-relativistic core potentials, and lighter ones no relativity.", "search": "The learned potential OrbMol-v2 searched each molecule's shapes, conformers and spins. It sought the path from random guesses with the bonds half made, and by drawing the free molecules together, and followed each saddle down on both sides. Isomers of one complex are taken to interconvert freely.", "structures": "The lowest few forms of each molecule and the lowest path's saddles were relaxed in ωB97X-D3(BJ), in def2-TZVP with def2-SVP on C and H. So were that path's intermediates, and the reactants' complex and the deepest one where the potential binds them by over 34 kJ/mol, in one whole spin. That functional also gave the harmonic vibrations (by finite differences), the dipoles, the Mayer bond orders and the Hirshfeld charges, whose free atoms are spherical, spin-restricted Hartree–Fock ones.", "energies": "Single points on those structures in def2-TZVPD, with no counterpoise correction. ωB97M-V is the main method, and each molecule has the spin that is lowest in it. Open shells are unrestricted, and so is a singlet saddle, pair's complex or molecule with a partly filled d shell, where ωB97X-D3(BJ) finds that lower. Those states were tested for stability only in that functional, from which the others start. The d⁰ molecules of Cr, Ru and Os were tested too, unless a doubt says otherwise, but are taken as open shells only where all four functionals prefer that by 8 kJ/mol or more, since exact exchange favours it. Other singlet molecules are restricted and untested. r²SCAN has no exact exchange, and usually puts barriers too low. Spin–orbit coupling is left out, but for the levels of free O, OH and halogen atoms, which are from separate first-order PBE0 runs in our DFT code.", "CCSD(T)": "On restricted Hartree–Fock orbitals with a frozen core, in def2-TZVPP, plus MP2's change on going to def2-QZVPP. It isn't extrapolated to a complete basis. Transition metals' outer s and p shells, and the d shells of Ga to Br and In to I, are correlated in these valence bases with no counterpoise correction, which overbinds their saddles and complexes (by up to 26 kJ/mol, or 39%, in a few tests in MP2).", "thermal_terms": "Ideal gases at 1 bar, of rigid rotors with unscaled harmonic vibrations, each in one conformer. The entropy of modes under about 100 cm⁻¹ is damped by Grimme's formula. All the methods share these terms.", "rates": "Transition-state theory from the free reactants over each saddle, with Eckart's tunnelling. That is in series with their meeting, as hard spheres 5 Å across, and with the products' parting, by detailed balance with such a meeting (or for a single product, with its falling apart at kT/h). They're forward rates, in the limit of high pressure, with any complex in a steady state. An error of 10 kJ/mol changes one eightfold at 300 °C. The shared entropies' error can be tenfold too, and isn't in the spread."}, "known_errors": ["Against measurements on small molecules, ωB97M-V missed three of our five marks. Its reaction enthalpies are off by 7 kJ/mol on average (8%) in 27 cases with no transition metal, which passed, and by 20 (24%) in 14 with one, which missed. Its 16 rates of abstraction are off threefold on average, which passed. Its 12 other rates are off twentyfold, and their changes between like cases by 106%, which missed. The worst are its only two of transition metals: Ti(NMe2)4 with NH3 is ten million times too slow, for no known reason, and Fe(CO)4 with H2, which changes spin, 20,000 times too fast. Its 20 activation energies are off by 7 kJ/mol (42%), which missed. In that order CCSD(T), which lacks that Ti case, is off by 6%, 16%, elevenfold, eightfold and 21%. Four more cases have no calculated rate. Nearly all the rates are of silanes and germanes, and none is of Mo, W, Ru, Rh or Ir, nor of an exchange between centres, a silylation, an addition to an oxo or a transfer of O.", "In 47 random cases with a rate, most of them small, a separate search from other random starts gave one over ten times higher in 1 (2%), by 300,000 times, and over ten times lower in 2.", "DFT refines only the potential's lowest saddle for a stage, unless that fails. "], "molecules": {"SiHCl3": {"spin": "singlet", "reacting_bonds": ["Si–Cl 2.03 Å, order 1.22"], "charges_e": ["Si +0.35"], "dipole_D": 0.83, "symmetry_number": 3}, "AlI3": {"spin": "singlet", "reacting_bonds": ["Al–I 2.43 Å, order 1.29"], "charges_e": ["Al +0.35"], "dipole_D": 0.01, "symmetry_number": 6}, "SiHCl2I": {"spin": "singlet", "reacting_bonds": ["Si–I 2.40 Å, order 1.21"], "charges_e": ["Si +0.30"], "dipole_D": 0.76, "symmetry_number": 1}, "AlClI2": {"spin": "singlet", "reacting_bonds": ["Al–Cl 2.07 Å, order 1.26"], "charges_e": ["Al +0.41"], "dipole_D": 0.55, "symmetry_number": 2}}, "reaction_enthalpy_at_298_K_kJ_mol": {"ωB97M-V": 9.6, "PW6B95-D3(BJ)": 10.0, "PBE0-D3(BJ)": 9.7, "r²SCAN-D4": 8.7, "CCSD(T)": 10.0, "range": "1.3 kJ/mol, 14% of their mean size", "signs": "agree"}, "of_which_zero_point_kJ_mol": -0.7, "reaction_entropy_at_298_K_J_mol_K": 22.0, "ωB97M-V_reaction_free_energy_at_1_bar_kJ_mol": {"100 °C": 1.3, "200 °C": -1.1, "300 °C": -3.6, "400 °C": -6.1}, "paths": [{"whole_spin": "singlet", "tries": 192, "path": "The lowest found. A lower one may exist.", "stages": [{"saddle_between": "the reactants' complex and the products' complex, by descents in DFT", "imaginary_mode_cm-1": "113i", "enthalpy_over_the_free_reactants_at_298_K_kJ_mol": {"ωB97M-V": 55.5, "PW6B95-D3(BJ)": 45.1, "PBE0-D3(BJ)": 43.5, "r²SCAN-D4": 55.1, "CCSD(T)": 61.1, "range": "17.6 kJ/mol, 34% of their mean size", "signs": "agree"}, "of_which_zero_point_kJ_mol": 1.8, "entropy_at_298_K_J_mol_K": -174.1, "parting": ["Si–Cl 2.32 Å, order 0.70", "Al–I 2.55 Å, order 0.81"], "forming": ["Si–I 2.76 Å, order 0.64", "Al–Cl 2.27 Å, order 0.68"], "charge_on_the_first_reactants_atoms_e": 0.03, "structure_Å": "Cl 0.00 0.00 0.00; Si 1.45 0.46 1.74; H 2.43 0.53 0.65; Cl 1.04 2.37 2.27; Cl 2.64 -0.54 3.09; Al -1.99 -0.06 1.09; I -2.97 2.18 1.08; I -3.29 -1.96 0.29; I -0.67 -0.55 3.21"}], "lowest_complexes_found": [{"what": "the reactants' complex", "enthalpy_over_the_free_reactants_at_298_K_kJ_mol": {"ωB97M-V": -29.8, "PW6B95-D3(BJ)": -32.6, "PBE0-D3(BJ)": -31.8, "r²SCAN-D4": -22.2, "range": "10.4 kJ/mol, 36% of their mean size", "signs": "agree"}, "entropy_at_298_K_J_mol_K": -155.1, "parting": ["Si–Cl 2.10 Å, order 0.97", "Al–I 2.46 Å, order 1.18"], "forming": ["Si–I 3.85 Å, order 0.04", "Al–Cl 2.48 Å, order 0.42"], "charge_on_the_first_reactants_atoms_e": 0.2}]}], "rates": {"°C": [100, 200, 300, 400], "log10_rate_constant_cm3_per_molecule_and_s": {"ωB97M-V": [-23.4, -21.7, -20.6, -19.7], "PW6B95-D3(BJ)": [-21.9, -20.5, -19.6, -18.9], "PBE0-D3(BJ)": [-21.7, -20.4, -19.5, -18.8], "r²SCAN-D4": [-23.3, -21.6, -20.5, -19.7], "CCSD(T)": [-24.2, -22.3, -21.1, -20.2], "range": [2.5, 1.9, 1.6, 1.4]}, "ωB97M-V_log10_chance_per_collision": [-13.7, -12.1, -11.0, -10.2], "ωB97M-V_limited_at_300_°C_by": "a saddle", "ωB97M-V_tunnelling_factor_at_the_highest_saddle": [1.0, 1.0, 1.0, 1.0]}, "run_times": ["search over shapes, conformers and spins, with the learned potential OrbMol-v2, 4 runs (4 to 5 atoms): 13 to 17 s each on 4 vCPUs (AMD EPYC).", "ωB97X-D3(BJ) relaxations and vibrations, and single points in four functionals, in PySCF, 4 runs (4 to 5 atoms): 83 to 127 s each on 8 vCPUs (AMD EPYC, Intel Xeon).", "search for a reaction's path, with the learned potential OrbMol-v2, 2 runs (9 atoms): 159 to 196 s each on 16 vCPUs (AMD EPYC, Intel Xeon).", "ωB97X-D3(BJ) saddle search and vibrations, and single points in four functionals, in PySCF (9 atoms): 2,751 s on 16 vCPUs (AMD EPYC).", "ωB97X-D3(BJ) relaxation of a complex, its vibrations, and single points in four functionals, in PySCF (9 atoms): 889 s on 16 vCPUs (AMD EPYC).", "CCSD(T) in a triple-zeta basis, and MP2 in that and a quadruple-zeta one, in PySCF (9 atoms): 3,088 s on 32 vCPUs (Intel Xeon).", "CCSD(T) in a triple-zeta basis, and MP2 in that and a quadruple-zeta one, in PySCF (5 atoms): 143 s on 4 vCPUs (AMD EPYC).", "CCSD(T) in a triple-zeta basis, and MP2 in that and a quadruple-zeta one, in PySCF, 3 runs (4 to 5 atoms): 155 to 289 s each on 8 vCPUs (AMD EPYC)."]}